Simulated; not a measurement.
{"material": "P6₃/mmc V₂AlC(0001) on P-3m1 GeSb₄Te₇(0001)", "family": "metals on semiconductors and insulators", "design": {"substrate": "GeSb4Te7", "film": "V2AlC", "fit": 1}, "method": "Our DFT code. r²SCAN+rVV10 with PAW at 480 eV and a dipole correction, on two stoichiometric slabs that meet at one interface, in vacuum. A metal's slab is about 12 Å thick, and another's about 18 to 22 Å, or less in the densest crystals. The learned potential PET-MAD, with D3, thins the strained film, relaxes each slab's far face, and searches the placings of a few stored endings. It moves a magnetic metal, and some other magnets, only as a whole, and those thin as a usual metal does. For up to three pairs of endings, DFT then relaxes up to 6 Å on each side of the interface, with the rest of the film rigid, and the same atoms of each slab alone. The values are those of the pair with the highest work of separation less the cost of its two cuts, which is the potential's less what the bare slabs gain in DFT. Band edges are the unstrained bulk crystals' in HSE06, plus spin–orbit shifts from r²SCAN in VASP where an element is as heavy as Cu (in a magnet, only with Se, Br, Te or I). They are lined up by the atoms' potentials in each slab's middle, and followed to the interface along any field there. Where a metal's carriers enter r²SCAN's own bands, they are read just behind the relaxed atoms. The crystals were relaxed once beforehand in VASP's r²SCAN+rVV10, and PET-MAD ranked their faces.", "check_against_measurements": {"summary": "The barriers were compared with published measurements on 249 pairs, whatever face was measured and with a pair's two barriers related by its measured gap, and were 0.45 eV off for electrons and 0.53 for holes (root mean square), with the largest misses on wide gaps. Their differences between two substrates under one metal beat predicting none, though for electrons only narrowly without the gaps of over 5 eV, but those between two metals on one substrate didn't: they were 0.44 eV off against 0.38, though 70% of those measured at 0.2 eV or more had the right sign. The works were compared with those of 62 pairs, mostly from liquid drops on ceramics or glass and then raised by 28% (the median by which the solid metals' calculated surface energies exceed their liquids' measured surface tensions), and were 0.76 J/m² too high on average, most of all on nitrides, SiC and diamond, and their differences were worse than predicting none (1.04 against 0.54 J/m²). The dipole is unchecked. Where two metals' barriers were calculated to differ by 0.65 eV or more, the measured difference was typically a third of that, so a ranking of metals is the calculation's, and may not hold in real contacts. The 25 electron barriers that were calculated at 0.6 eV or less, with 1.5 eV or more for holes, were 0.5 eV too low on average. About a fifth of the library was added after this comparison: most of its magnets, ordered alloys and semimetals, every crystal of over 24 atoms, and those with Pr, Nd or a noble gas. Eleven electron barriers with those metals, seven of them Cr's, were then 0.77 eV off, or 0.43 without Cr on BN, which was 2.2 eV too low. Three more were stopped unfinished.", "properties": {"electron barrier": {"bar": "missed, with an error in a change of substrate of 0.63 eV, against a bar of 0.40 and 1.31 for predicting no change", "least_change_taken_as_resolved": "0.65 eV"}, "hole barrier": {"bar": "missed, with an error in a change of substrate of 0.80 eV, against a bar of 0.40 and 1.71 for predicting no change", "least_change_taken_as_resolved": "0.8 eV"}}, "failed": {"a barrier's change between two metals on one substrate": "an error of 0.44 eV, against a bar of 0.40 and 0.38 for predicting no change", "work of separation": "an error in a change of 1.04 J/m², against a bar of 0.45 and 0.54 for predicting no change"}}, "known_limit": "Against measurements of liquid metals on crystals with a gap, this method's works of separation did worse than predicting no change. They are those of ideal, clean faces, and can be many times the measured ones, above all on diamond, SiC and nitrides.", "no_result": "The band edges of bulk GeSb₄Te₇ couldn't be calculated, so no DFT was run on the interface. The electrons did not reach self-consistency.", "run_times": ["structure search with the learned potential PET-MAD and D3 (120 atoms): 210 s on 16 vCPUs (AMD EPYC).", "r²SCAN+rVV10 potentials and edges of a bulk crystal in our DFT code (12 atoms): 17 s on 16 vCPUs (AMD EPYC).", "HSE06 band edges of a bulk crystal in our DFT code (12 atoms): 36 s on 16 vCPUs (AMD EPYC).", "a step, with no result: 393 s on 16 vCPUs (AMD EPYC)."]}